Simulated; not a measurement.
{"reaction": "NiCl2 + GeH4 → NiHCl + GeH3Cl", "what": "Exchange of ligands in the gas: Cl on Ni changes places with H on the Ge of GeH4.", "about": "One reaction of two uncharged molecules in the gas. The first is a precursor for atomic layer or chemical vapour deposition, a fragment of one or the product of its earlier exchanges, and the other a co-reactant, etchant, by-product or radical that it may meet. Such reactions run where doses overlap, and are only analogues of those on a surface. The reaction was listed by rule, so the same pair may react faster in another way, and its molecules may never have been made. Each is taken as a monomer, though some, such as BH3 and many of Al's, dimerise. Formulas show which atoms are joined, and no multiple bonds.", "method": {"program": "PySCF 2.15.1, in Gaussian basis sets with density fitting. Elements beyond Kr have scalar-relativistic core potentials, and lighter ones no relativity.", "search": "The learned potential OrbMol-v2 searched each molecule's shapes, conformers and spins. It sought the path from random guesses with the bonds half made, and by drawing the free molecules together, and followed each saddle down on both sides. Isomers of one complex are taken to interconvert freely.", "structures": "The lowest few forms of each molecule and the lowest path's saddles were relaxed in ωB97X-D3(BJ), in def2-TZVP with def2-SVP on C and H. So were that path's intermediates, and the reactants' complex and the deepest one where the potential binds them by over 34 kJ/mol, in one whole spin. That functional also gave the harmonic vibrations (by finite differences), the dipoles, the Mayer bond orders and the Hirshfeld charges, whose free atoms are spherical, spin-restricted Hartree–Fock ones.", "energies": "Single points on those structures in def2-TZVPD, with no counterpoise correction. ωB97M-V is the main method, and each molecule has the spin that is lowest in it. Open shells are unrestricted, and so is a singlet saddle, pair's complex or molecule with a partly filled d shell, where ωB97X-D3(BJ) finds that lower. Those states were tested for stability only in that functional, from which the others start. The d⁰ molecules of Cr, Ru and Os were tested too, unless a doubt says otherwise, but are taken as open shells only where all four functionals prefer that by 8 kJ/mol or more, since exact exchange favours it. Other singlet molecules are restricted and untested. r²SCAN has no exact exchange, and usually puts barriers too low. Spin–orbit coupling is left out, but for the levels of free O, OH and halogen atoms, which are from separate first-order PBE0 runs in our DFT code.", "CCSD(T)": "On restricted Hartree–Fock orbitals with a frozen core, in def2-TZVPP, plus MP2's change on going to def2-QZVPP. It isn't extrapolated to a complete basis. Transition metals' outer s and p shells, and the d shells of Ga to Br and In to I, are correlated in these valence bases with no counterpoise correction, which overbinds their saddles and complexes (by up to 26 kJ/mol, or 39%, in a few tests in MP2).", "thermal_terms": "Ideal gases at 1 bar, of rigid rotors with unscaled harmonic vibrations, each in one conformer. The entropy of modes under about 100 cm⁻¹ is damped by Grimme's formula. All the methods share these terms.", "rates": "Transition-state theory from the free reactants over each saddle, with Eckart's tunnelling. That is in series with their meeting, as hard spheres 5 Å across, and with the products' parting, by detailed balance with such a meeting (or for a single product, with its falling apart at kT/h). They're forward rates, in the limit of high pressure, with any complex in a steady state. An error of 10 kJ/mol changes one eightfold at 300 °C. The shared entropies' error can be tenfold too, and isn't in the spread."}, "known_errors": ["Against measurements on small molecules, ωB97M-V missed three of our five marks. Its reaction enthalpies are off by 7 kJ/mol on average (8%) in 27 cases with no transition metal, which passed, and by 20 (24%) in 14 with one, which missed. Its 16 rates of abstraction are off threefold on average, which passed. Its 12 other rates are off twentyfold, and their changes between like cases by 106%, which missed. The worst are its only two of transition metals: Ti(NMe2)4 with NH3 is ten million times too slow, for no known reason, and Fe(CO)4 with H2, which changes spin, 20,000 times too fast. Its 20 activation energies are off by 7 kJ/mol (42%), which missed. In that order CCSD(T), which lacks that Ti case, is off by 6%, 16%, elevenfold, eightfold and 21%. Four more cases have no calculated rate. Nearly all the rates are of silanes and germanes, and none is of Mo, W, Ru, Rh or Ir, nor of an exchange between centres, a silylation, an addition to an oxo or a transfer of O.", "In 47 random cases with a rate, most of them small, a separate search from other random starts gave one over ten times higher in 1 (2%), by 300,000 times, and over ten times lower in 2.", "DFT refines only the potential's lowest saddle for a stage, unless that fails. "], "molecules": {"NiCl2": {"spin": "triplet", "reacting_bonds": ["Ni–Cl 2.07 Å, order 1.15"], "charges_e": ["Ni +0.41"], "dipole_D": 0.01, "symmetry_number": 2}, "GeH4": {"spin": "singlet", "reacting_bonds": ["Ge–H 1.53 Å, order 0.96"], "charges_e": ["Ge +0.24"], "dipole_D": 0.0, "symmetry_number": 12}, "NiHCl": {"spin": "triplet", "other_spins_over_it_kJ_mol": {"singlet, as one determinant that mixes spins (⟨S²⟩ is 0.75 in ωB97M-V), so the pure spin's gap can be twice this": {"ωB97M-V": 43.7, "PW6B95-D3(BJ)": 40.1, "PBE0-D3(BJ)": 46.0, "r²SCAN-D4": 38.9}}, "reacting_bonds": ["Ni–H 1.52 Å, order 0.96"], "charges_e": ["Ni +0.42"], "dipole_D": 2.62, "symmetry_number": 1}, "GeH3Cl": {"spin": "singlet", "reacting_bonds": ["Ge–Cl 2.15 Å, order 1.01"], "charges_e": ["Ge +0.33"], "dipole_D": 2.04, "symmetry_number": 3}}, "reaction_enthalpy_at_298_K_kJ_mol": {"ωB97M-V": 76.1, "PW6B95-D3(BJ)": 82.1, "PBE0-D3(BJ)": 79.3, "r²SCAN-D4": 93.7, "CCSD(T)": 85.2, "range": "17.6 kJ/mol, 21% of their mean size", "signs": "agree"}, "of_which_zero_point_kJ_mol": -3.6, "reaction_entropy_at_298_K_J_mol_K": 30.4, "ωB97M-V_reaction_free_energy_at_1_bar_kJ_mol": {"100 °C": 64.3, "200 °C": 60.5, "300 °C": 56.5, "400 °C": 52.6}, "paths": [{"whole_spin": "triplet", "tries": 240, "path": "The lowest found. A lower one may exist.", "stages": [{"saddle_between": "the reactants' complex and the products' complex, by descents in DFT", "imaginary_mode_cm-1": "193i", "enthalpy_over_the_free_reactants_at_298_K_kJ_mol": {"ωB97M-V": 65.3, "PW6B95-D3(BJ)": 61.8, "PBE0-D3(BJ)": 56.3, "r²SCAN-D4": 57.7, "CCSD(T)": 67.8, "range": "11.5 kJ/mol, 19% of their mean size", "signs": "agree"}, "of_which_zero_point_kJ_mol": 1.9, "entropy_at_298_K_J_mol_K": -115.2, "parting": ["Ni–Cl 2.24 Å, order 0.63", "Ge–H 1.90 Å, order 0.36"], "forming": ["Ni–H 1.58 Å, order 0.59", "Ge–Cl 2.43 Å, order 0.51"], "other_bonds_between_the_two": ["Ni–Ge 2.97 Å, order 0.20"], "charge_on_the_first_reactants_atoms_e": -0.1, "spin_on_them": 1.84, "structure_Å": "Ni 0.00 0.00 0.00; Cl 0.13 2.22 -0.31; Cl -0.95 -1.88 0.01; Ge 2.39 1.71 0.43; H 1.52 0.02 0.44; H 3.31 1.01 -0.58; H 2.60 3.23 0.26; H 2.59 1.39 1.91"}], "lowest_complexes_found": [{"what": "the reactants' complex", "enthalpy_over_the_free_reactants_at_298_K_kJ_mol": {"ωB97M-V": -26.3, "PW6B95-D3(BJ)": -26.3, "PBE0-D3(BJ)": -30.4, "r²SCAN-D4": -31.3, "range": "5.0 kJ/mol, 17% of their mean size", "signs": "agree"}, "entropy_at_298_K_J_mol_K": -103.1, "parting": ["Ni–Cl 2.11 Å, order 1.02", "Ge–H 1.59 Å, order 0.67"], "forming": ["Ni–H 1.78 Å, order 0.30", "Ge–Cl 3.62 Å, order 0.00"], "other_bonds_between_the_two": ["Ni–Ge 2.77 Å, order 0.25"], "charge_on_the_first_reactants_atoms_e": -0.2, "spin_on_them": 1.92}]}], "rates": {"°C": [100, 200, 300, 400], "log10_rate_constant_cm3_per_molecule_and_s": {"ωB97M-V": [-21.6, -19.5, -18.1, -17.1], "PW6B95-D3(BJ)": [-21.1, -19.1, -17.8, -16.8], "PBE0-D3(BJ)": [-20.4, -18.5, -17.3, -16.4], "r²SCAN-D4": [-21.1, -18.8, -17.4, -16.5], "CCSD(T)": [-21.9, -19.8, -18.3, -17.3], "range": [1.5, 1.3, 1.0, 0.9]}, "ωB97M-V_log10_chance_per_collision": [-12.1, -10.0, -8.7, -7.7], "ωB97M-V_limited_at_300_°C_by": "a saddle", "ωB97M-V_tunnelling_factor_at_the_highest_saddle": [1.0, 1.0, 1.0, 1.0]}, "doubts": ["Some of these results are doubtful; see the notes after them."], "notes_on_the_results": {"doubts": ["CCSD(T) is unsure for NiHCl, whose T1 diagnostic is 0.046."]}, "run_times": ["search over shapes, conformers and spins, with the learned potential OrbMol-v2, 4 runs (3 to 5 atoms): 10 to 12 s each on 4 vCPUs (AMD EPYC, Intel Xeon).", "ωB97X-D3(BJ) relaxations and vibrations, and single points in four functionals, in PySCF, 2 runs (3 atoms): 128 to 596 s each on 16 vCPUs (AMD EPYC).", "ωB97X-D3(BJ) relaxations and vibrations, and single points in four functionals, in PySCF, 2 runs (5 atoms): 24 to 82 s each on 4 vCPUs (AMD EPYC).", "search for a reaction's path, with the learned potential OrbMol-v2, 2 runs (8 atoms): 231 to 300 s each on 16 vCPUs (AMD EPYC).", "ωB97X-D3(BJ) saddle search and vibrations, and single points in four functionals, in PySCF (8 atoms): 3,961 s on 8 vCPUs (AMD EPYC).", "ωB97X-D3(BJ) relaxation of a complex, its vibrations, and single points in four functionals, in PySCF (8 atoms): 874 s on 8 vCPUs (Intel Xeon).", "CCSD(T) in a triple-zeta basis, and MP2 in that and a quadruple-zeta one, in PySCF (8 atoms): 5,260 s on 16 vCPUs (Intel Xeon).", "CCSD(T) in a triple-zeta basis, and MP2 in that and a quadruple-zeta one, in PySCF (3 atoms): 410 s on 8 vCPUs (AMD EPYC).", "CCSD(T) in a triple-zeta basis, and MP2 in that and a quadruple-zeta one, in PySCF, 3 runs (3 to 5 atoms): 41 to 214 s each on 4 vCPUs (AMD EPYC, Intel Xeon)."]}